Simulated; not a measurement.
{"material": "amorphous Ge₂₅Si₈Te₄₀.₉Se₂₆.₁", "family": "chalcogenide glasses", "design": {"Ge": 25, "As": 0, "Sb": 0, "Si": 8, "Ga": 0, "chalcogens": {"Te": 61, "Se": 39}}, "nominal_atomic_percent": {"Ge": 25, "Si": 8, "Te": 40.87, "Se": 26.13}, "method": "One small cell of this glass, which a learned potential quenched from the melt. r²SCAN-D3 in the DFT code relaxed the atoms without spin, in a cell whose volume the potential had set, and HSE06 was run on the result. A gap lies between a cell's highest filled and lowest empty levels at Γ. The gap without tail states leaves about four orbitals per hundred atoms out of each band. The formation energy is from the elements' crystals, with no correction. The quench is many orders of magnitude faster than any real melt's, and the glass has no hydrogen or pores, so a deposited film may be denser or lighter. This composition may crystallise or unmix when it is really melted. In tests r²SCAN-D3 lowered the potential's resting cells by 20 to 75 meV/atom, so the potential's structures are approximate.", "check_against_measurements": "None of these values has been checked against measurements.", "atoms_in_the_cell": {"Ge": 20, "Se": 21, "Si": 6, "Te": 33}, "shows_crystalline_order": false, "formation_energy_ev_per_atom": -0.062, "r2scan_gap_ev": 0.343, "r2scan_gap_without_tail_states_ev": 1.094, "hse06_gap_ev": 0.62, "hse06_gap_without_tail_states_ev": 1.451, "relaxation": {"converged": true, "steps": 17, "energy_change_ev": -2.017, "largest_force_left_ev_per_angstrom": 0.045}, "structure_from_the_learned_potential": {"cubic_cell_side_angstrom": 13.883, "positions_angstrom": {"Ge": [[13.8, 4.814, 8.878], [4.429, 4.018, 7.285], [13.202, 1.627, 4.301], [8.878, 7.694, 2.197], [10.202, 0.243, 9.531], [3.736, 12.286, 13.22], [6.186, 13.239, 4.973], [3.626, 0.895, 12.95], [6.911, 9.659, 5.753], [11.834, 11.893, 12.637], [5.12, 11.91, 1.389], [0.388, 9.015, 4.63], [1.249, 10.689, 7.694], [12.068, 3.012, 11.76], [4.285, 5.99, 3.482], [0.325, 8.571, 0.979], [10.977, 5.558, 5.407], [7.457, 6.017, 5.16], [9.333, 4.683, 10.891], [11.751, 0.934, 0.879]], "Se": [[10.555, 9.551, 2.383], [9.563, 11.631, 13.322], [7.43, 3.815, 12.115], [1.331, 6.365, 7.533], [2.663, 12.194, 8.86], [5.706, 13.16, 7.341], [2.334, 9.412, 6.014], [1.853, 11.022, 12.373], [11.012, 5.147, 12.472], [4.11, 4.946, 10.61], [1.548, 2.788, 8.664], [8.883, 4.315, 5.939], [13.086, 12.879, 0.517], [8.756, 8.014, 5.158], [11.644, 13.674, 4.194], [0.681, 10.265, 2.603], [8.055, 13.463, 10.342], [5.229, 11.539, 11.47], [10.44, 1.54, 12.913], [13.88, 9.441, 9.3], [8.847, 7.902, 13.552]], "Si": [[2.816, 3.03, 10.494], [10.289, 9.56, 0.145], [5.889, 3.502, 10.487], [7.744, 12.61, 8.217], [1.418, 7.668, 9.393], [3.269, 10.811, 10.578]], "Te": [[13.52, 12.249, 6.359], [10.593, 2.878, 9.364], [12.355, 12.872, 10.296], [4.243, 2.789, 4.842], [3.782, 8.483, 9.727], [0.626, 6.124, 11.181], [1.4, 0.562, 5.439], [13.53, 2.575, 1.897], [6.862, 13.746, 0.604], [6.082, 9.455, 1.366], [8.121, 11.65, 4.342], [6.803, 1.851, 4.478], [4.023, 12.556, 3.658], [9.856, 0.792, 2.682], [4.698, 1.227, 10.478], [3.179, 5.303, 1.027], [2.635, 7.757, 13.858], [0.365, 6.418, 4.253], [4.533, 8.787, 3.507], [8.866, 6.694, 9.296], [10.25, 5.34, 2.484], [1.552, 2.458, 12.596], [11.282, 6.808, 8.052], [7.957, 10.119, 8.266], [12.998, 6.348, 1.783], [12.529, 9.283, 12.783], [5.155, 2.003, 0.857], [6.832, 5.367, 2.709], [12.437, 3.32, 6.095], [12.093, 9.837, 5.771], [5.311, 6.502, 6.564], [9.713, 13.605, 7.02], [6.879, 3.236, 8.214]]}}, "structure_relaxed_by_dft": {"cubic_cell_side_angstrom": 13.883, "positions_angstrom": {"Ge": [[13.752, 4.786, 9.122], [4.32, 4.253, 7.24], [13.492, 1.452, 4.508], [8.761, 7.884, 2.065], [10.031, 0.07, 9.234], [3.818, 12.293, 13.293], [5.931, 13.456, 4.759], [3.641, 0.862, 12.886], [7.168, 9.748, 5.34], [11.899, 12.078, 12.673], [5.125, 12.011, 1.47], [0.263, 8.844, 5.019], [1.185, 10.727, 7.929], [12.195, 3.233, 11.558], [4.176, 5.722, 3.499], [0.193, 8.622, 1.269], [11.171, 5.414, 5.17], [7.504, 6.03, 5.069], [9.251, 4.71, 10.481], [12.155, 1.117, 0.969]], "Se": [[10.428, 9.729, 2.313], [9.591, 11.771, 13.084], [7.422, 3.915, 11.85], [1.285, 6.359, 7.742], [2.716, 12.157, 9.019], [5.436, 13.248, 7.08], [2.261, 9.489, 6.211], [1.902, 11.066, 12.495], [10.946, 5.357, 11.939], [3.981, 4.703, 10.691], [1.293, 2.724, 8.632], [9.027, 4.368, 5.774], [13.219, 12.893, 0.574], [8.862, 8.054, 5.008], [12.045, 13.466, 4.042], [0.141, 10.223, 3.067], [7.888, 13.268, 10.059], [5.294, 11.487, 11.583], [10.821, 1.806, 13.066], [0.117, 9.459, 9.64], [8.789, 8.105, 13.328]], "Si": [[2.615, 2.845, 10.424], [10.135, 9.723, 0.096], [5.836, 3.395, 10.3], [7.465, 12.541, 7.898], [1.5, 7.632, 9.624], [3.326, 10.719, 10.711]], "Te": [[13.29, 12.196, 6.715], [10.608, 2.691, 9.335], [12.284, 12.926, 10.244], [4.084, 3.026, 4.719], [3.876, 8.409, 9.934], [0.756, 6.059, 11.404], [1.436, 0.207, 5.942], [0.348, 2.313, 2.129], [6.887, 13.787, 0.629], [6.186, 9.573, 1.581], [8.024, 11.94, 4.13], [6.591, 2.043, 4.135], [3.729, 12.744, 3.512], [10.333, 0.951, 2.793], [4.588, 1.11, 10.406], [3.024, 5.373, 1.02], [2.756, 8.082, 0.708], [0.496, 6.281, 4.495], [5.035, 8.894, 3.993], [8.957, 6.735, 8.835], [10.506, 5.589, 2.207], [1.365, 2.046, 12.476], [11.643, 6.739, 7.96], [7.275, 10.022, 7.936], [13.224, 6.077, 1.862], [12.496, 9.419, 12.91], [5.167, 2.068, 0.691], [6.753, 5.328, 2.653], [12.35, 3.085, 6.132], [11.952, 9.359, 6.369], [5.466, 6.642, 6.578], [9.547, 13.333, 6.706], [6.679, 3.123, 8.002]]}}, "run_times": ["a learned potential's quench at 0.5 K/ps in LAMMPS, 4 melts to a run, 4 runs (399 to 401 atoms): 7,907 to 8,002 s each on 4 vCPUs (AMD EPYC).", "a learned potential's quench of 6 small cells in LAMMPS (80 atoms): 284 s on 4 vCPUs (AMD EPYC).", "r²SCAN-D3 relaxation, 6 runs (79 to 81 atoms): 139 to 500 s each on 16 vCPUs (AMD EPYC).", "r²SCAN-D3 single point, 6 runs (79 to 81 atoms): 10 to 16 s each on 16 vCPUs (AMD EPYC, Intel Xeon).", "HSE06 single point, 6 runs (79 to 81 atoms): 30 to 72 s each on 16 vCPUs (AMD EPYC, Intel Xeon)."]}